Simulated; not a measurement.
{"property": "how strain changes a point defect's energies", "host": "α-quartz", "formula": "SiO2", "defect": "F on a site of O paired with a vacancy of Si", "symbol": "F_O–v_Si", "method": "Plane-wave PAW DFT, in a supercell of 144 sites with one k-point away from Γ, Gaussian smearing of 0.01 eV and no symmetry, at 0 K and without vibrations, dispersion or spin–orbit coupling. Each charge starts from its own lowest site, structure and spin, which a search of many sites, rebonded shapes and random moves had found in r²SCAN and HSE06, without strain and with an older build. HSE06 relaxed the atoms to 0.005 eV/Å without strain, and to 0.01 at each strain of the series. DD-r²SCAN and r²SCAN each moved the atoms again, without strain. Each method has its own lattice and elastic constants, and its cutoff's middle is 510 eV in HSE06, 570 eV in DD-r²SCAN and 570 eV in r²SCAN. DD-r²SCAN is a dielectric-dependent global hybrid on r²SCAN, whose 41.7% of exact exchange is the inverse of r²SCAN's optical permittivity. G₀W₀ gives only the slope of the host's gap, on r²SCAN's orbitals and lattice and among 4×4×2 k-points, and warned that its gap or screening isn't converged. Each relaxed cell was searched for lower electronic states, with an open shell's net spin held. A strained one starts from the unstrained structure and magnetic order, so another form may come lower under strain. Dipoles come from the stress less the perfect supercell's, averaged over the defect's own symmetry. Charged formation energies have Kumagai and Oba's correction, with r²SCAN's static permittivity and its slope in the strain. Their dipoles take the band edge's own slope, in place of the program's estimated offset.", "known_error": "Against measurements, and as a share of their mean size, HSE06 missed the volumes of 12 dopants in Si, Ge, GaAs and diamond by 20% on average, the pressure shifts of 16 levels in Si, Ge, GaAs and InP by 19%, and the traceless dipoles of 6 defects in Si and diamond by 26%, with every clear sign right. Most of those levels' shifts are largely the band's own. No other host was checked, and so no oxide or nitride.", "definitions": "Strain and stress are positive in tension. The conventional cell's a lies along x and its b in the plane of x and y, and tensors are listed as xx, yy, zz, yz, xz and xy. The elastic dipole is minus the formation energy's slope in the strain, with the atoms' chemical potentials fixed. The relaxation volume is that energy's slope in the pressure, where 1 Å³ is 6.24 meV/GPa. It's the crystal's change of volume at a fixed number of sites. An atom's listed neighbours are only its nearest, and may leave out bonds that are over about a tenth longer. So these volumes and the series leave out the new site that a vacancy's atom may take elsewhere, which its formation volume and enthalpy would include. A charged defect's values depend on where its electrons go, and have the Fermi level tied to the valence band's top unless they name the conduction band. Where a strain splits either edge, dipoles and slopes take its mean, while the series takes the highest valence state and the lowest conduction one. Under biaxial strain the crystal is a film on the named plane with a free face, and under uniaxial stress a bar along the named direction with free sides, both by linear elasticity. Slopes are for the printed orientation under each equivalent plane or direction. The series takes at each sign the one that lowers the energy most, as if the defect could turn. Each charge is oriented and turned by itself, so the difference of two charges' printed slopes needn't be a level's. The values hold only for the printed form and its copies under the host's symmetry. Any form on an unlike site or along an unlike bond wasn't strained, though it can lie close in energy and have slopes of the other sign.", "notes": ["In this host relaxation volumes, and the slopes that follow from them, can depend on the supercell's size. In r²SCAN a larger supercell changed 5 of 14 tested states' relaxation volumes in this host by 12 to 26%.", "A charged state's volume from the pressure series' energies is rough in this host. A level that involves a strongly relaxed state can depend on the cell. ", "By the search it can also take the charge -3 and -2, at which it wasn't strained.", "All the methods share a supercell and k-point that needn't have the host's symmetry. Where an unpaired electron has nearly equal orbitals to choose from, that can pick one or turn the dipole.", "At a biaxial strain of +2% in HSE06, the charge +1 may have changed its form, as an atom moved 0.77 Å and its energy is 23 meV lower than the stresses account for.", "In HSE06 even the far atoms around the charge -1 moved by a mean 0.13 Å, so its dipole probably depends on the supercell.", "The series has no value for the charge -1 at a biaxial strain of +2%, since the whole supercell distorted, so the strained host may not be stable around it."], "host_crystal": {"space_group": "P3_221", "a_b_c_Å": {"HSE06": [4.982, 4.982, 5.467], "DD-r²SCAN": [4.904, 4.904, 5.392], "r²SCAN": [4.919, 4.919, 5.416]}, "volume_per_atom_Å3": {"HSE06": 13.06, "DD-r²SCAN": 12.48, "r²SCAN": 12.61}, "bulk_modulus_GPa": {"HSE06": 32, "DD-r²SCAN": 36, "r²SCAN": 38}, "elastic_constants_in_HSE06_GPa": {"C11": 87, "C12": -3, "C13": 7, "C14": 20, "C24": -20, "C33": 94, "C44": 55, "C56": 20, "C66": 45}, "band_gap_eV": {"HSE06": 7.7, "DD-r²SCAN": 10.63, "r²SCAN": 6.61}, "gap_under_pressure_meV_per_GPa": {"HSE06": 105.0, "DD-r²SCAN": 129.0, "r²SCAN": 93.1, "G₀W₀": 77.2}, "dipole_to_add_per_unit_charge_for_the_conduction_band_in_HSE06_eV": [3.5, 3.5, 3.0, 0.0, 0.0, 0.0]}, "states": [{"charge": 1, "net_spin_μB": 0, "structure_in_HSE06": {"point_group_within_0.1_Å": "1", "in_words": "One F has 1 Si at 1.57 Å, and lies 0.29 Å from a site of O, which in the perfect crystal has 2 neighbours at a mean 1.61 Å. One O lies between the sites, with 2 O at 1.40 to 1.44 Å. One Si lies between the sites, with 3 O at 1.58 to 1.60 Å and 1 O at 1.82 Å. A site of Si, which in the perfect crystal has 4 neighbours at a mean 1.61 Å, is empty, with 1 O at 1.45 Å, 1 O at 1.70 Å and 1 F at 1.82 Å from its middle. A site of Si, which in the perfect crystal has 4 neighbours at a mean 1.61 Å, is empty, with 3 O at 1.76 to 1.88 Å from its middle. In all, the count of empty sites is 3, and that of guests and atoms off their own sites 3. The host's other largest moves are O by 0.55 Å, O by 0.48 Å, O by 0.47 Å and O by 0.45 Å.", "nearest_atoms_Å": ["Si -0.71 2.34 1.88", "F 1.41 -1.72 0.52", "O 0.11 -0.86 -2.27", "O 1.52 -0.58 -2.15", "O -0.09 -2.11 -1.68", "O -1.08 2.96 0.48", "Si 1.86 -3.13 1.01", "O -1.66 1.14 2.33", "O 0.80 1.91 2.00", "O -1.08 3.64 3.10"]}, "Bader_charges_and_volumes_in_HSE06": "F -0.86 e and 17.4 Å³; O -0.04 e and 11.8 Å³; Si +3.33 e and 2.9 Å³; the perfect host's O -1.68 e and 18.2 Å³; the perfect host's Si +3.35 e and 2.7 Å³", "elastic_dipole_eV": {"HSE06": [1.7, -8.7, 0.5, -4.5, 0.1, -5.7], "DD-r²SCAN": [3.4, -9.2, 1.2, -4.0, 0.0, -5.4], "r²SCAN": [3.5, -8.4, 1.4, -3.7, 0.4, -4.6]}, "relaxation_volume_Å3": {"HSE06": -11.6, "DD-r²SCAN": -7.7, "r²SCAN": -5.8}, "relaxation_volume_with_the_Fermi_level_at_the_conduction_band_Å3": {"HSE06": 5.3, "DD-r²SCAN": 13.0, "r²SCAN": 9.1}, "slopes_of_the_formation_energy": {"meV_per_%_of_biaxial_strain": {"(0 0 1)": {"HSE06": 70, "DD-r²SCAN": 60, "r²SCAN": 52}}, "meV_per_%_of_strain_under_uniaxial_stress": {"[1 0 0]": {"HSE06": -38, "DD-r²SCAN": -63, "r²SCAN": -61}, "[1 1 0]": {"HSE06": 121, "DD-r²SCAN": 123, "r²SCAN": 110}, "[0 1 0]": {"HSE06": 17, "DD-r²SCAN": 17, "r²SCAN": 15}}}}, {"charge": 0, "net_spin_μB": 1, "structure_in_HSE06": {"point_group_within_0.04_Å": "1", "in_words": "One F has 1 Si at 1.57 Å, and lies 0.43 Å from a site of O, which in the perfect crystal has 2 neighbours at a mean 1.61 Å. One O lies between the sites, with 1 O at 1.45 Å and 1 Si at 1.69 Å. One O lies between the sites, with 1 O at 1.45 Å and 1 Si at 1.68 Å. A site of Si, which in the perfect crystal has 4 neighbours at a mean 1.61 Å, is empty, with 1 O at 1.91 Å and 1 F at 2.03 Å from its middle. A site of O, which in the perfect crystal has 2 neighbours at a mean 1.61 Å, is empty, with 1 Si at 1.54 Å from its middle. A site of O, which in the perfect crystal has 2 neighbours at a mean 1.61 Å, is empty, with 1 Si at 1.44 Å from its middle. The host's other largest moves are O by 0.48 Å, O by 0.45 Å, O by 0.45 Å and O by 0.44 Å. The largest moments, in μB, are 0.87 on O.", "nearest_atoms_Å": ["O 0.14 0.51 0.59", "O 1.21 -0.32 0.08", "F -1.80 0.21 -1.28", "Si 1.91 -0.21 -1.45", "Si 0.74 1.60 1.72", "Si -3.19 -0.30 -1.80", "O -1.09 -2.20 0.76", "O -0.44 2.45 2.48", "O 1.88 -1.53 -2.43", "O -0.98 5.03 2.73", "O 3.84 -1.62 -4.28"]}, "Bader_charges_and_volumes_in_HSE06": "F -0.87 e and 17.7 Å³; O -0.79 e and 15.7 Å³; O -0.86 e and 15.4 Å³", "elastic_dipole_eV": {"HSE06": [2.7, 3.5, -7.4, -6.9, 6.9, 5.9], "DD-r²SCAN": [1.3, 4.0, -7.4, -7.2, 7.6, 5.3], "r²SCAN": [0.8, 3.2, -6.5, -6.5, 7.0, 4.4]}, "relaxation_volume_Å3": {"HSE06": 0.4, "DD-r²SCAN": -1.0, "r²SCAN": -1.3}, "slopes_of_the_formation_energy": {"meV_per_%_of_biaxial_strain": {"(0 0 1)": {"HSE06": -73, "DD-r²SCAN": -64, "r²SCAN": -56}}, "meV_per_%_of_strain_under_uniaxial_stress": {"[1 0 0]": {"HSE06": -57, "DD-r²SCAN": -42, "r²SCAN": -33}, "[1 1 0]": {"HSE06": -54, "DD-r²SCAN": -46, "r²SCAN": -42}, "[0 1 0]": {"HSE06": 7, "DD-r²SCAN": 5, "r²SCAN": 4}}}}, {"charge": -1, "net_spin_μB": 0, "structure_in_HSE06": {"point_group_within_0.1_Å": "1", "in_words": "One F has 1 Si at 1.57 Å, and lies 0.35 Å from a site of O, which in the perfect crystal has 2 neighbours at a mean 1.61 Å. One O lies between the sites, with 2 Si at 1.63 to 1.75 Å. One O lies between the sites, with 1 Si at 1.61 Å and 1 Si at 1.82 Å. A site of O, which in the perfect crystal has 2 neighbours at a mean 1.61 Å, is empty, with 1 Si at 1.19 Å and 1 Si at 1.35 Å from its middle. A site of O, which in the perfect crystal has 2 neighbours at a mean 1.61 Å, is empty, with 1 Si at 2.10 Å from its middle. A site of Si, which in the perfect crystal has 4 neighbours at a mean 1.61 Å, is empty, with 1 F at 1.96 Å from its middle. In all, the count of empty sites is 5, and that of guests and atoms off their own sites 5. The host's other largest moves are Si by 0.56 Å, O by 0.49 Å, O by 0.47 Å and O by 0.46 Å.", "nearest_atoms_Å": ["O -0.99 -1.84 -0.06", "O 1.09 1.82 0.00", "F -0.88 1.38 -1.76", "O 2.12 0.94 -0.49", "O -2.47 -2.88 1.37", "Si -1.39 -1.66 1.49", "Si -2.02 -3.33 -0.26", "Si -2.27 0.92 -2.33", "O 2.83 -0.28 -2.97", "O 0.05 6.37 2.13", "O 4.85 -0.36 -4.76"]}, "Bader_charges_and_volumes_in_HSE06": "F -0.87 e and 18.1 Å³; O -1.66 e and 16.0 Å³; O -1.64 e and 18.9 Å³", "elastic_dipole_eV": {"HSE06": [3.6, 3.5, -10.3, -7.7, 5.3, 4.3], "DD-r²SCAN": [2.3, 3.8, -9.6, -7.7, 6.0, 3.5], "r²SCAN": [1.9, 3.7, -8.3, -7.2, 5.7, 3.2]}, "relaxation_volume_Å3": {"HSE06": -2.1, "DD-r²SCAN": -2.5, "r²SCAN": -1.0}, "relaxation_volume_with_the_Fermi_level_at_the_conduction_band_Å3": {"HSE06": -19.0, "DD-r²SCAN": -23.1, "r²SCAN": -15.9}, "slopes_of_the_formation_energy": {"meV_per_%_of_biaxial_strain": {"(0 0 1)": {"HSE06": -87, "DD-r²SCAN": -76, "r²SCAN": -75}}, "meV_per_%_of_strain_under_uniaxial_stress": {"[1 0 0]": {"HSE06": -71, "DD-r²SCAN": -56, "r²SCAN": -46}, "[1 1 0]": {"HSE06": -49, "DD-r²SCAN": -34, "r²SCAN": -39}, "[0 1 0]": {"HSE06": -5, "DD-r²SCAN": -7, "r²SCAN": -9}}}}], "levels": [{"transition": "(+1/0)", "above_the_valence_band_eV": {"HSE06": 2.66, "DD-r²SCAN": 4.01, "r²SCAN": 1.79}, "growth_of_its_distance_from_the_valence_band_meV_per_GPa": {"HSE06": 75, "DD-r²SCAN": 42, "r²SCAN": 28}, "growth_of_its_distance_from_the_conduction_band_meV_per_GPa": {"HSE06": 30, "DD-r²SCAN": 87, "r²SCAN": 65}}, {"transition": "(0/-1)", "above_the_valence_band_eV": {"HSE06": 3.6, "DD-r²SCAN": 5.59, "r²SCAN": 2.75}, "growth_of_its_distance_from_the_valence_band_meV_per_GPa": {"HSE06": -16, "DD-r²SCAN": -9, "r²SCAN": 1}, "growth_of_its_distance_from_the_conduction_band_meV_per_GPa": {"HSE06": 121, "DD-r²SCAN": 138, "r²SCAN": 92}}], "agreement_of_the_methods": "Each of the defect's volumes and slopes has 3 methods. Of the 20 that aren't close to zero, they differ on the sign of 2 (the volume of the charge 0 and the shift of (0/-1) from the valence band), and their range is a median 37% of the largest size. They differ on the order of the charges' volumes.", "series_in_HSE06": {"hydrostatic_pressure": {"volume_change_%": [-1.5, 0.0, 1.5], "pressure_GPa": [0.52, 0.0, -0.45], "band_gap_eV": [7.754, 7.702, 7.649], "charge_+1": {"change_in_formation_energy_meV": [-30, 0, 38], "the_same_at_the_conduction_band_meV": [22, 0, -15], "mean_distance_from_F_to_its_1_nearest_Si_Å": [1.566, 1.566, 1.566], "mean_distance_from_an_empty_site_of_Si_to_its_neighbours_less_any_that_has_left_its_site_Å": [1.735, 1.746, 1.756]}, "charge_0": {"change_in_formation_energy_meV": [-1, 0, -2], "mean_distance_from_F_to_its_1_nearest_Si_Å": [1.567, 1.568, 1.568], "mean_distance_from_an_empty_site_of_Si_to_its_neighbours_less_any_that_has_left_its_site_Å": [1.949, 1.968, 1.983]}, "charge_-1": {"change_in_formation_energy_meV": [-7, 0, 3], "mean_distance_from_F_to_its_1_nearest_Si_Å": [1.567, 1.568, 1.568], "mean_distance_from_an_empty_site_of_Si_to_its_neighbours_less_any_that_has_left_its_site_Å": [1.958, 1.961, 1.959]}, "(+1/0)_above_the_valence_band_eV": [2.684, 2.656, 2.616], "(0/-1)_above_the_valence_band_eV": [3.59, 3.596, 3.601]}, "biaxial_strain_on_(0 0 1)": {"strain_%": [-2.0, -1.0, 0.0, 1.0, 2.0], "stress_GPa": [-1.82, -0.88, 0.0, 0.78, 1.53], "volume_change_per_unit_strain": 1.85, "band_gap_eV": [7.834, 7.768, 7.702, 7.633, 7.55], "rise_of_the_valence_top_beyond_its_mean_slope_meV": [-1, -1, 0, 4, 21], "charge_+1": {"change_in_formation_energy_meV": [-132, -66, 0, 73, 137], "the_same_at_the_conduction_band_meV": [0, 0, 0, 4, -15], "mean_distance_from_F_to_its_1_nearest_Si_Å": [1.566, 1.566, 1.566, 1.566, 1.565], "mean_distance_from_an_empty_site_of_Si_to_its_neighbours_less_any_that_has_left_its_site_Å": [1.728, 1.738, 1.746, 1.754, 1.74]}, "charge_0": {"change_in_formation_energy_meV": [103, 61, 0, -83, -185], "mean_distance_from_F_to_its_1_nearest_Si_Å": [1.568, 1.568, 1.568, 1.568, 1.568], "mean_distance_from_an_empty_site_of_Si_to_its_neighbours_less_any_that_has_left_its_site_Å": [1.922, 1.944, 1.968, 1.987, 2.0]}, "charge_-1": {"change_in_formation_energy_meV": [115, 72, 0, -105, null], "mean_distance_from_F_to_its_1_nearest_Si_Å": [1.568, 1.568, 1.568, 1.568, null], "mean_distance_from_an_empty_site_of_Si_to_its_neighbours_less_any_that_has_left_its_site_Å": [1.961, 1.965, 1.961, 1.945, null]}, "(+1/0)_above_the_valence_band_eV": [2.891, 2.783, 2.656, 2.5, 2.333], "(0/-1)_above_the_valence_band_eV": [3.608, 3.607, 3.596, 3.574, null]}, "uniaxial_stress_along_[1 0 0]_unless_another_is_named": {"strain_%": [-1.0, 0.0, 1.0], "stress_GPa": [-0.8, 0.0, 0.8], "volume_change_per_unit_strain": 0.89, "band_gap_eV": [7.733, 7.702, 7.657], "rise_of_the_valence_top_beyond_its_mean_slope_meV": [0, 0, 13], "charge_+1": {"direction": ["[1 1 0]", null, "[1 0 0]"], "change_in_formation_energy_meV": [-117, 0, -22], "the_same_at_the_conduction_band_meV": [-86, 0, -68], "mean_distance_from_F_to_its_1_nearest_Si_Å": [1.566, 1.566, 1.566], "mean_distance_from_an_empty_site_of_Si_to_its_neighbours_less_any_that_has_left_its_site_Å": [1.74, 1.746, 1.743]}, "charge_0": {"direction": ["[0 1 0]", null, "[1 0 0]"], "change_in_formation_energy_meV": [-6, 0, -65], "mean_distance_from_F_to_its_1_nearest_Si_Å": [1.567, 1.568, 1.567], "mean_distance_from_an_empty_site_of_Si_to_its_neighbours_less_any_that_has_left_its_site_Å": [1.953, 1.968, 1.973]}, "charge_-1": {"direction": ["[0 1 0]", null, "[1 0 0]"], "change_in_formation_energy_meV": [9, 0, -94], "mean_distance_from_F_to_its_1_nearest_Si_Å": [1.568, 1.568, 1.568], "mean_distance_from_an_empty_site_of_Si_to_its_neighbours_less_any_that_has_left_its_site_Å": [1.934, 1.961, 1.976]}, "(+1/0)_above_the_valence_band_eV": [2.767, 2.656, 2.614], "(0/-1)_above_the_valence_band_eV": [3.61, 3.596, 3.566]}}, "run_times": ["HSE06 relaxation and search for lower states of the perfect supercell, in the DFT code (144 atoms): 24 s on one H200.", "HSE06 relaxation and search for lower states, in the DFT code, 4 runs (143 atoms): 24 to 31 s each on one H200.", "HSE06 relaxations and searches for lower states under strain of the perfect supercell, in the DFT code, 2 runs (144 atoms): 36 to 37 s each on one H100.", "HSE06 relaxations and searches for lower states under strain of the perfect supercell, in the DFT code, 3 runs (144 atoms): 38 to 68 s each on one H200.", "HSE06 relaxations and searches for lower states under strain, in the DFT code, 3 runs (143 atoms): 136 to 234 s each on one H200.", "DD-r²SCAN relaxation and search for lower states of the perfect supercell, in the DFT code (144 atoms): 47 s on one H200.", "DD-r²SCAN relaxation and search for lower states, in the DFT code, 2 runs (143 atoms): 39 to 51 s each on one H200.", "DD-r²SCAN relaxation and search for lower states, in the DFT code (143 atoms): 39 s on one H100.", "r²SCAN relaxation and search for lower states of the perfect supercell, in the DFT code (144 atoms): 97 s on 8 vCPUs (AMD EPYC).", "r²SCAN relaxation and search for lower states, in the DFT code, 3 runs (143 atoms): 98 to 229 s each on 8 vCPUs (AMD EPYC)."]}